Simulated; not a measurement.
{"formula": "TiRh2P12", "space_group": "C2/c", "property": "magnetic ground state among collinear orders", "method": {"name": "r²SCAN", "program": "dft", "known_error": "On metals with no moment on V to Ni or in an f shell in our tests, it told rightly whether a magnet has a net moment or is an antiferromagnet in 4 of 7, gave moments to 7 of 18 that have no magnetic order, and made weak magnets' moments several times too large. Its competing phases and elements may have used any of our builds. Put on one zero, their energies agreed within 0.13 meV per atom in nine of ten, but about one magnetic run in fifty ended in another state."}, "notes": ["The moments are spins alone, and a site's is that within a sphere whose radius is about 0.4 of its atom's shortest bond.", "r²SCAN can give a metal moments that are too large, or that the real one lacks, and can choose the wrong order."], "caution": "Some of these results are doubtful; see the notes after them.", "values": {"magnetic_order": "ferromagnetic", "kind_of_order_is_decided_in_this_method": true, "net_moment_μB_per_formula_unit": 0.41, "magnetisation_T": 0.02, "site_moments_μB": {"Ti": 0.38}, "spin_polarisation_at_fermi_level_percent": -49, "list_of_orders": [{"order": "parallel spins", "energy_meV_per_magnetic_atom": 0}, {"order": "spins opposed in none of the Ti–Ti pairs at 5.79 Å, none at 5.92 Å and all at 7.67 Å", "energy_meV_per_magnetic_atom": 6.6}, {"order": "spins opposed in half of the Ti–Ti pairs at 5.79 Å, 1/4 at 5.92 Å and half at 7.67 Å", "energy_meV_per_magnetic_atom": 9.4}, {"order": "spins opposed in all of the Ti–Ti pairs at 5.79 Å, none at 5.92 Å and half at 7.67 Å", "energy_meV_per_magnetic_atom": 12.0}]}, "structure": {"cell": {"a": 16.895, "b": 5.794, "c": 10.923, "beta": 117.64}, "sites": [["Ti", "4e", 0, 0.1969, 0.25], ["Rh", "8f", 0.1696, 0.3212, 0.0522], ["P", "8f", 0.0228, 0.4593, 0.9209], ["P", "8f", 0.0647, 0.1444, 0.6721], ["P", "8f", 0.1118, 0.0587, 0.5076], ["P", "8f", 0.1518, 0.333, 0.2532], ["P", "8f", 0.1808, 0.3167, 0.8448], ["P", "8f", 0.2265, 0.3004, 0.5756]], "relaxed_in": "r²SCAN", "starting_structure": "a guess, made by putting other elements into another crystal's structure, and relaxing or resizing it with learned potentials"}, "ground_state": {"method": "r²SCAN", "program": "dft", "energy_above_hull_meV_per_atom": 30}, "notes_on_the_results": {"notes": ["By their coarse meshes of k-points, the list's energies can be several meV off.", "The polarisation is averaged over about 0.1 eV, and is negative since it favours the minority spin.", "This is the lowest state found from 11 collinear starts. The list's distances and energies, per Ti, are from rougher runs with fewer k-points, on the structure relaxed from parallel spins. With the full k-points, and relaxed only where that promised a gain, the best other state lies 6.2 meV per Ti higher. The list leaves out further states, from +13.1 up."]}}